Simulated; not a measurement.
{"series": "Wet etching by HF₂⁻, with 3 further water molecules: M(OSiH₃)₂(OH)–OSiH₃", "what_changes": "the element M", "about": "These values are gathered from the members' own records, and the series may have further members that aren't given here. A pair of members is compared in the methods that have both. The methods disagree on it if two put it in opposite orders, each by more than any stated margin, and it's otherwise too close to tell if one is within that margin. Signs are counted likewise. A percentage is null where the mean size is within the margin. Agreement between methods doesn't show that they're right.", "quantities": [{"quantity": "the free-energy barrier at 25 °C, in kJ/mol, as the largest rise from the separate reactants, their complex or an intermediate", "methods_and_checks": ["Each cluster is a free molecule, whose name gives the bond that breaks after a dash, or as atoms 1 and 2 of its SMILES, and one step's rate isn't a film's etch rate. The functionals' values are def2-TZVPD single points by PySCF 2.15.1, in SMD water unless another continuum is named, on B3LYP-D4's structures, which a learned potential proposed, and with B3LYP-D4's vibrations. Any CCSD(T) is Psi4 1.11's DLPNO, with MP2's correction to the basis limit and ωB97M-V's solvation. The separate reactants are the cluster alone, and the etchant with its waters, each at 1 mol/L but for water, which is pure. Every method's barrier is along the path whose top is the lowest found by ωB97M-V, though it may start from a minimum beside that path, and every method's highest free energy is on that same path, which needn't be the lowest by the other methods. These calculations missed their check against measurements. ωB97M-V's barriers are 13 kJ/mol (17%) off on average for molecules in water, and order 49 of 53 clearly different pairs rightly, but its differences are about as far off as the measured ones are large. Against films' etch rates it's 27 kJ/mol (30%) off for Si, Ge and their compounds, and 44 (54%) too low for metals' oxides. It orders only 24 of 35 clear pairs of films rightly, and wrongly makes nitride faster than silica in dilute HF, and Ge slower than Si in H₂O₂.", {"for": ["Ti(OSiH₃)₂(OH)–OSiH₃", "Zr(OSiH₃)₂(OH)–OSiH₃", "Hf(OSiH₃)₂(OH)–OSiH₃"], "about": "A metal starts with at most four neighbours here, fewer than it has in many solids, and so may react far more easily than its film. Its levels include its uptake of water, which is taken to be fast, so they aren't like for like with a nonmetal's. It can take up only the case's own few waters, which it shares with any second metal, so it may still have too few."}], "members": [{"member": "Si(OSiH₃)₂(OH)–OSiH₃", "note": "Associative.", "ωB97M-V": 54.3, "PBE0-D3(BJ)": 59.5, "r²SCAN-D4": 46.8, "LC-ωPBE-D3(BJ)": 64.9, "CCSD(T)": 70.7, "ωB97M-V in C-PCM": 52.4}, {"member": "Ti(OSiH₃)₂(OH)–OSiH₃", "note": "Binding first. Its record lists a doubt.", "ωB97M-V": 45.3, "PBE0-D3(BJ)": 39.9, "r²SCAN-D4": 43.3, "LC-ωPBE-D3(BJ)": 41.9, "ωB97M-V in C-PCM": 47.2}, {"member": "Zr(OSiH₃)₂(OH)–OSiH₃", "note": "Binding first. Its record lists a doubt.", "ωB97M-V": 59.3, "PBE0-D3(BJ)": 56.0, "r²SCAN-D4": 56.2, "LC-ωPBE-D3(BJ)": 58.5, "ωB97M-V in C-PCM": 70.1}, {"member": "Hf(OSiH₃)₂(OH)–OSiH₃", "note": "Binding first.", "ωB97M-V": 63.9, "PBE0-D3(BJ)": 58.2, "r²SCAN-D4": 59.1, "LC-ωPBE-D3(BJ)": 65.0, "ωB97M-V in C-PCM": 75.2}], "agreement": {"margin": 4.0, "all methods": {"on_each_member's_sign": {"agree": 4, "disagree": 0}, "on_each_pair's_order": {"agree": 2, "disagree": 1, "too_close_to_tell": 3}}, "PBE0-D3(BJ) against ωB97M-V": {"on_each_member's_sign": {"agree": 4, "disagree": 0}, "on_each_pair's_order": {"agree": 3, "disagree": 0, "too_close_to_tell": 3}, "mean_difference": -2.3, "mean_absolute_difference_as_percent_of_the_mean_size": 8.8, "mean_absolute_difference_in_changes_between_members_as_percent_of_their_mean_size": 57.2}, "r²SCAN-D4 against ωB97M-V": {"on_each_member's_sign": {"agree": 4, "disagree": 0}, "on_each_pair's_order": {"agree": 4, "disagree": 0, "too_close_to_tell": 2}, "mean_difference": -4.35, "mean_absolute_difference_as_percent_of_the_mean_size": 7.8, "mean_absolute_difference_in_changes_between_members_as_percent_of_their_mean_size": 29.9}, "LC-ωPBE-D3(BJ) against ωB97M-V": {"on_each_member's_sign": {"agree": 4, "disagree": 0}, "on_each_pair's_order": {"agree": 4, "disagree": 1, "too_close_to_tell": 1}, "mean_difference": 1.88, "mean_absolute_difference_as_percent_of_the_mean_size": 7.1, "mean_absolute_difference_in_changes_between_members_as_percent_of_their_mean_size": 72.2}, "ωB97M-V in C-PCM against ωB97M-V": {"on_each_member's_sign": {"agree": 4, "disagree": 0}, "on_each_pair's_order": {"agree": 6, "disagree": 0}, "mean_difference": 5.53, "mean_absolute_difference_as_percent_of_the_mean_size": 11.6, "mean_absolute_difference_in_changes_between_members_as_percent_of_their_mean_size": 79.8}}}, {"quantity": "the path's highest free energy above the separate reactants at 25 °C, in kJ/mol", "methods_and_checks": ["Each cluster is a free molecule, whose name gives the bond that breaks after a dash, or as atoms 1 and 2 of its SMILES, and one step's rate isn't a film's etch rate. The functionals' values are def2-TZVPD single points by PySCF 2.15.1, in SMD water unless another continuum is named, on B3LYP-D4's structures, which a learned potential proposed, and with B3LYP-D4's vibrations. Any CCSD(T) is Psi4 1.11's DLPNO, with MP2's correction to the basis limit and ωB97M-V's solvation. The separate reactants are the cluster alone, and the etchant with its waters, each at 1 mol/L but for water, which is pure. Every method's barrier is along the path whose top is the lowest found by ωB97M-V, though it may start from a minimum beside that path, and every method's highest free energy is on that same path, which needn't be the lowest by the other methods. These calculations missed their check against measurements. ωB97M-V's barriers are 13 kJ/mol (17%) off on average for molecules in water, and order 49 of 53 clearly different pairs rightly, but its differences are about as far off as the measured ones are large. Against films' etch rates it's 27 kJ/mol (30%) off for Si, Ge and their compounds, and 44 (54%) too low for metals' oxides. It orders only 24 of 35 clear pairs of films rightly, and wrongly makes nitride faster than silica in dilute HF, and Ge slower than Si in H₂O₂.", {"for": ["Ti(OSiH₃)₂(OH)–OSiH₃", "Zr(OSiH₃)₂(OH)–OSiH₃", "Hf(OSiH₃)₂(OH)–OSiH₃"], "about": "A metal starts with at most four neighbours here, fewer than it has in many solids, and so may react far more easily than its film. Its levels include its uptake of water, which is taken to be fast, so they aren't like for like with a nonmetal's. It can take up only the case's own few waters, which it shares with any second metal, so it may still have too few."}], "members": [{"member": "Si(OSiH₃)₂(OH)–OSiH₃", "ωB97M-V": 54.3, "PBE0-D3(BJ)": 59.5, "r²SCAN-D4": 46.8, "LC-ωPBE-D3(BJ)": 64.9, "CCSD(T)": 70.7, "ωB97M-V in C-PCM": 52.4}, {"member": "Ti(OSiH₃)₂(OH)–OSiH₃", "ωB97M-V": 30.1, "PBE0-D3(BJ)": 39.7, "r²SCAN-D4": 19.6, "LC-ωPBE-D3(BJ)": 41.9, "ωB97M-V in C-PCM": 26.6}, {"member": "Zr(OSiH₃)₂(OH)–OSiH₃", "ωB97M-V": 20.9, "PBE0-D3(BJ)": 39.2, "r²SCAN-D4": 12.5, "LC-ωPBE-D3(BJ)": 33.0, "ωB97M-V in C-PCM": -5.1}, {"member": "Hf(OSiH₃)₂(OH)–OSiH₃", "ωB97M-V": 1.8, "PBE0-D3(BJ)": 14.1, "r²SCAN-D4": -5.1, "LC-ωPBE-D3(BJ)": 5.4, "ωB97M-V in C-PCM": -28.9}], "agreement": {"margin": 4.0, "all methods": {"on_each_member's_sign": {"agree": 2, "disagree": 2}, "on_each_pair's_order": {"agree": 5, "disagree": 0, "too_close_to_tell": 1}}, "PBE0-D3(BJ) against ωB97M-V": {"on_each_member's_sign": {"agree": 3, "disagree": 0, "too_close_to_tell": 1}, "on_each_pair's_order": {"agree": 5, "disagree": 0, "too_close_to_tell": 1}, "mean_difference": 11.4, "mean_absolute_difference_as_percent_of_the_mean_size": 42.4, "mean_absolute_difference_in_changes_between_members_as_percent_of_their_mean_size": 25.2}, "r²SCAN-D4 against ωB97M-V": {"on_each_member's_sign": {"agree": 3, "disagree": 0, "too_close_to_tell": 1}, "on_each_pair's_order": {"agree": 6, "disagree": 0}, "mean_difference": -8.32, "mean_absolute_difference_as_percent_of_the_mean_size": 31.1, "mean_absolute_difference_in_changes_between_members_as_percent_of_their_mean_size": 7.0}, "LC-ωPBE-D3(BJ) against ωB97M-V": {"on_each_member's_sign": {"agree": 3, "disagree": 0, "too_close_to_tell": 1}, "on_each_pair's_order": {"agree": 6, "disagree": 0}, "mean_difference": 9.53, "mean_absolute_difference_as_percent_of_the_mean_size": 35.6, "mean_absolute_difference_in_changes_between_members_as_percent_of_their_mean_size": 16.0}, "ωB97M-V in C-PCM against ωB97M-V": {"on_each_member's_sign": {"agree": 2, "disagree": 1, "too_close_to_tell": 1}, "on_each_pair's_order": {"agree": 6, "disagree": 0}, "mean_difference": -15.5, "mean_absolute_difference_as_percent_of_the_mean_size": 58.0, "mean_absolute_difference_in_changes_between_members_as_percent_of_their_mean_size": 65.3}}}]}